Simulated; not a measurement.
{"property": "how strain changes a point defect's energies", "host": "zircon-type HfSiO4", "formula": "HfSiO4", "defect": "N on a site of O paired with P on a site of Si", "symbol": "N_O–P_Si", "method": "Plane-wave PAW DFT, in a supercell of 180 sites with one k-point away from Γ, Gaussian smearing of 0.01 eV and no symmetry, at 0 K and without vibrations, dispersion or spin–orbit coupling. Each charge starts from its own lowest site, structure and spin, which a search of many sites, rebonded shapes and random moves had found in r²SCAN and HSE06, without strain and with an older build. HSE06 relaxed the atoms to 0.005 eV/Å without strain, and to 0.01 at each strain of the series. DD-r²SCAN and r²SCAN each moved the atoms again, without strain. Each method has its own lattice and elastic constants, and its cutoff's middle is 510 eV in HSE06, 570 eV in DD-r²SCAN and 570 eV in r²SCAN. DD-r²SCAN is a dielectric-dependent global hybrid on r²SCAN, whose 26.9% of exact exchange is the inverse of r²SCAN's optical permittivity. Each relaxed cell was searched for lower electronic states, with an open shell's net spin held. A strained one starts from the unstrained structure and magnetic order, so another form may come lower under strain. Dipoles come from the stress less the perfect supercell's, averaged over the defect's own symmetry. Charged formation energies have Kumagai and Oba's correction, with r²SCAN's static permittivity and its slope in the strain. Their dipoles take the band edge's own slope, in place of the program's estimated offset.", "known_error": "Against measurements, and as a share of their mean size, HSE06 missed the volumes of 12 dopants in Si, Ge, GaAs and diamond by 20% on average, the pressure shifts of 16 levels in Si, Ge, GaAs and InP by 19%, and the traceless dipoles of 6 defects in Si and diamond by 26%, with every clear sign right. Most of those levels' shifts are largely the band's own. No other host was checked, and so no oxide or nitride.", "definitions": "Strain and stress are positive in tension. The conventional cell's a lies along x and its b in the plane of x and y, and tensors are listed as xx, yy, zz, yz, xz and xy. The elastic dipole is minus the formation energy's slope in the strain, with the atoms' chemical potentials fixed. The relaxation volume is that energy's slope in the pressure, where 1 Å³ is 6.24 meV/GPa. It's the crystal's change of volume at a fixed number of sites. An atom's listed neighbours are only its nearest, and may leave out bonds that are over about a tenth longer. A charged defect's values depend on where its electrons go, and have the Fermi level tied to the valence band's top unless they name the conduction band. Where a strain splits either edge, dipoles and slopes take its mean, while the series takes the highest valence state and the lowest conduction one. Under biaxial strain the crystal is a film on the named plane with a free face, and under uniaxial stress a bar along the named direction with free sides, both by linear elasticity. Slopes are for the printed orientation under each equivalent plane or direction. The series takes at each sign the one that lowers the energy most, as if the defect could turn. Each charge is oriented and turned by itself, so the difference of two charges' printed slopes needn't be a level's. The values hold only for the printed form and its copies under the host's symmetry. Any form on an unlike site or along an unlike bond wasn't strained, though it can lie close in energy and have slopes of the other sign.", "notes": ["By the search it can also take the charge -4, +2, +5 and +6, at which it wasn't strained.", "All the methods share a supercell and k-point that needn't have the host's symmetry. Where an unpaired electron has nearly equal orbitals to choose from, that can pick one or turn the dipole."], "host_crystal": {"space_group": "I4_1/amd", "a_b_c_Å": {"HSE06": [6.591, 6.591, 5.958], "DD-r²SCAN": [6.552, 6.552, 5.937], "r²SCAN": [6.581, 6.581, 5.971]}, "volume_per_atom_Å3": {"HSE06": 10.78, "DD-r²SCAN": 10.62, "r²SCAN": 10.78}, "bulk_modulus_GPa": {"HSE06": 231, "DD-r²SCAN": 248, "r²SCAN": 235}, "elastic_constants_in_HSE06_GPa": {"C11": 438, "C12": 66, "C13": 155, "C33": 507, "C44": 116, "C66": 53}, "band_gap_eV": {"HSE06": 7.24, "DD-r²SCAN": 8.67, "r²SCAN": 5.99}, "gap_under_pressure_meV_per_GPa": {"HSE06": 24.6, "DD-r²SCAN": 24.3, "r²SCAN": 24.8}, "dipole_to_add_per_unit_charge_for_the_conduction_band_in_HSE06_eV": [5.8, 5.8, 5.3, 0.0, 0.0, 0.0]}, "states": [{"charge": 1, "net_spin_μB": 1, "structure_in_HSE06": {"point_group_within_0.04_Å": "m", "in_words": "One P has 3 O at 1.53 Å and 1 N at 1.63 Å, and lies on a site of Si, which in the perfect crystal has 4 neighbours at a mean 1.62 Å. One N has 1 P at 1.63 Å and 2 Hf at 2.24 to 2.32 Å, and lies on a site of O, which in the perfect crystal has 3 neighbours at a mean 2.00 Å. The largest moments, in μB, are 0.72 on N.", "nearest_atoms_Å": ["N 0.00 -0.62 0.52", "P 0.00 0.62 -0.53", "O -1.18 0.60 -1.50", "O 0.00 1.79 0.46", "O 1.18 0.60 -1.50", "Hf 0.00 -2.81 0.99", "Hf 0.00 0.55 2.53"]}, "Bader_charges_and_volumes_in_HSE06": "P +3.83 e and 2.9 Å³; N -1.45 e and 13.6 Å³; the perfect host's Hf +2.85 e and 9.4 Å³; the perfect host's O -1.54 e and 13.1 Å³; the perfect host's Si +3.30 e and 2.8 Å³", "elastic_dipole_eV": {"HSE06": [0.0, 2.7, -1.9, -1.6, 0.0, 0.0], "DD-r²SCAN": [-0.2, 3.1, -1.9, -1.7, 0.0, 0.0], "r²SCAN": [-0.1, 2.4, -2.1, -1.6, 0.0, 0.0]}, "relaxation_volume_Å3": {"HSE06": 0.4, "DD-r²SCAN": 0.4, "r²SCAN": 0.3}, "relaxation_volume_with_the_Fermi_level_at_the_conduction_band_Å3": {"HSE06": 4.4, "DD-r²SCAN": 4.3, "r²SCAN": 4.3}, "slopes_of_the_formation_energy": {"meV_per_%_of_biaxial_strain": {"(0 0 1)": {"HSE06": -38, "DD-r²SCAN": -40, "r²SCAN": -36}}, "meV_per_%_of_strain_under_uniaxial_stress": {"[1 0 0]": {"HSE06": -4, "DD-r²SCAN": -2, "r²SCAN": -4}, "[0 1 0]": {"HSE06": -32, "DD-r²SCAN": -36, "r²SCAN": -30}}}}, {"charge": 0, "net_spin_μB": 0, "structure_in_HSE06": {"point_group_within_0.1_Å": "m", "in_words": "One P has 1 N at 1.55 Å and 3 O at 1.56 to 1.57 Å, and lies on a site of Si, which in the perfect crystal has 4 neighbours at a mean 1.62 Å. One N has 1 P at 1.55 Å and 2 Hf at 2.11 to 2.21 Å, and lies on a site of O, which in the perfect crystal has 3 neighbours at a mean 2.00 Å.", "nearest_atoms_Å": ["N -0.58 0.00 -0.52", "P 0.58 0.00 0.52", "O 1.83 0.00 -0.41", "O 0.64 -1.17 1.57", "O 0.64 1.17 1.57", "Hf -2.65 0.00 -0.94", "Hf 0.56 0.00 -2.40"]}, "Bader_charges_and_volumes_in_HSE06": "P +3.80 e and 3.0 Å³; N -2.01 e and 14.4 Å³", "elastic_dipole_eV": {"HSE06": [-0.3, 0.2, -3.6, 0.0, 1.5, 0.0], "DD-r²SCAN": [-0.3, 0.1, -3.7, 0.0, 1.6, 0.0], "r²SCAN": [-0.3, 0.1, -3.4, 0.0, 1.5, 0.0]}, "relaxation_volume_Å3": {"HSE06": -0.6, "DD-r²SCAN": -0.6, "r²SCAN": -0.6}, "slopes_of_the_formation_energy": {"meV_per_%_of_biaxial_strain": {"(0 0 1)": {"HSE06": -21, "DD-r²SCAN": -20, "r²SCAN": -20}}, "meV_per_%_of_strain_under_uniaxial_stress": {"[1 0 0]": {"HSE06": -7, "DD-r²SCAN": -7, "r²SCAN": -7}, "[0 1 0]": {"HSE06": -13, "DD-r²SCAN": -11, "r²SCAN": -12}}}}, {"charge": -2, "net_spin_μB": 0, "structure_in_HSE06": {"point_group_within_0.1_Å": "m", "in_words": "One P lies between the sites, with 1 N at 1.56 Å, 2 O at 1.62 Å and 1 Si at 2.29 Å. One N has 1 P at 1.56 Å and 2 Hf at 2.11 to 2.13 Å, and lies on a site of O, which in the perfect crystal has 3 neighbours at a mean 2.00 Å. A site of Si, which in the perfect crystal has 4 neighbours at a mean 1.62 Å, is empty, with 3 O at 1.64 to 1.78 Å and 1 N at 1.67 Å from its middle.", "nearest_atoms_Å": ["N -0.49 0.00 -0.88", "P -0.27 0.00 0.66", "O 0.61 -1.17 1.36", "O 0.61 1.17 1.36", "O 2.06 0.00 -0.98", "Hf -2.55 0.00 -1.32", "Hf 0.81 0.00 -2.57", "Si -2.33 0.00 1.66"]}, "Bader_charges_and_volumes_in_HSE06": "P +2.28 e and 7.2 Å³; N -1.97 e and 14.0 Å³", "elastic_dipole_eV": {"HSE06": [9.2, 9.5, 22.4, 0.0, 1.5, 0.0], "DD-r²SCAN": [9.0, 9.6, 22.9, 0.0, 1.7, 0.0], "r²SCAN": [8.9, 9.5, 22.0, 0.0, 1.6, 0.0]}, "relaxation_volume_Å3": {"HSE06": 8.4, "DD-r²SCAN": 8.0, "r²SCAN": 8.3}, "relaxation_volume_with_the_Fermi_level_at_the_conduction_band_Å3": {"HSE06": 0.5, "DD-r²SCAN": 0.2, "r²SCAN": 0.3}, "slopes_of_the_formation_energy": {"meV_per_%_of_biaxial_strain": {"(0 0 1)": {"HSE06": -49, "DD-r²SCAN": -47, "r²SCAN": -46}}, "meV_per_%_of_strain_under_uniaxial_stress": {"[1 0 0]": {"HSE06": -22, "DD-r²SCAN": -19, "r²SCAN": -19}, "[0 1 0]": {"HSE06": -25, "DD-r²SCAN": -26, "r²SCAN": -25}}}}], "levels": [{"transition": "(+1/0)", "above_the_valence_band_eV": {"HSE06": 1.7, "DD-r²SCAN": 2.53, "r²SCAN": 0.93}, "growth_of_its_distance_from_the_valence_band_meV_per_GPa": {"HSE06": -6, "DD-r²SCAN": -6, "r²SCAN": -5}, "growth_of_its_distance_from_the_conduction_band_meV_per_GPa": {"HSE06": 31, "DD-r²SCAN": 31, "r²SCAN": 30}}, {"transition": "(0/-2)", "above_the_valence_band_eV": {"HSE06": 6.21, "DD-r²SCAN": 7.17, "r²SCAN": 5.33}, "growth_of_its_distance_from_the_valence_band_meV_per_GPa": {"HSE06": 28, "DD-r²SCAN": 27, "r²SCAN": 28}, "growth_of_its_distance_from_the_conduction_band_meV_per_GPa": {"HSE06": -3, "DD-r²SCAN": -3, "r²SCAN": -3}}], "agreement_of_the_methods": "Each of the defect's volumes and slopes has 3 methods. Of the 12 that aren't close to zero, they agree on every sign, and their range is a median 6% of the largest size. They agree on the order of the charges' volumes.", "series_in_HSE06": {"hydrostatic_pressure": {"volume_change_%": [-1.5, 0.0, 1.5], "pressure_GPa": [3.61, 0.0, -3.33], "band_gap_eV": [7.323, 7.238, 7.152], "charge_+1": {"change_in_formation_energy_meV": [10, 0, -10], "the_same_at_the_conduction_band_meV": [95, 0, -96], "mean_distance_from_P_to_its_3_nearest_O_Å": [1.527, 1.531, 1.534], "mean_distance_from_N_to_its_1_nearest_P_Å": [1.624, 1.631, 1.637]}, "charge_0": {"change_in_formation_energy_meV": [-14, 0, 11], "mean_distance_from_P_to_its_1_nearest_N_Å": [1.546, 1.552, 1.557], "mean_distance_from_N_to_its_1_nearest_P_Å": [1.546, 1.552, 1.557]}, "charge_-2": {"change_in_formation_energy_meV": [175, 0, -190], "mean_distance_from_P_to_its_1_nearest_N_Å": [1.557, 1.562, 1.567], "mean_distance_from_N_to_its_1_nearest_P_Å": [1.557, 1.562, 1.567]}, "(+1/0)_above_the_valence_band_eV": [1.678, 1.702, 1.723], "(0/-2)_above_the_valence_band_eV": [6.306, 6.212, 6.112]}, "biaxial_strain_on_(0 0 1)": {"strain_%": [-2.0, -1.0, 0.0, 1.0, 2.0], "stress_GPa": [-9.11, -4.33, 0.0, 3.88, 7.31], "volume_change_per_unit_strain": 1.39, "band_gap_eV": [7.374, 7.32, 7.238, 7.15, 7.062], "rise_of_the_valence_top_beyond_its_mean_slope_meV": [-2, 1, 0, 5, 11], "charge_+1": {"change_in_formation_energy_meV": [70, 39, 0, -35, -70], "the_same_at_the_conduction_band_meV": [206, 120, 0, -123, -246], "mean_distance_from_P_to_its_3_nearest_O_Å": [1.525, 1.528, 1.531, 1.533, 1.535], "mean_distance_from_N_to_its_1_nearest_P_Å": [1.623, 1.627, 1.631, 1.634, 1.636]}, "charge_0": {"change_in_formation_energy_meV": [28, 17, 0, -24, -54], "mean_distance_from_P_to_its_1_nearest_N_Å": [1.544, 1.548, 1.552, 1.555, 1.558], "mean_distance_from_N_to_its_1_nearest_P_Å": [1.544, 1.548, 1.552, 1.555, 1.558]}, "charge_-2": {"change_in_formation_energy_meV": [79, 41, 0, -65, -145], "mean_distance_from_P_to_its_1_nearest_N_Å": [1.558, 1.56, 1.562, 1.564, 1.565], "mean_distance_from_N_to_its_1_nearest_P_Å": [1.558, 1.56, 1.562, 1.564, 1.565]}, "(+1/0)_above_the_valence_band_eV": [1.66, 1.68, 1.702, 1.713, 1.718], "(0/-2)_above_the_valence_band_eV": [6.238, 6.224, 6.212, 6.191, 6.167]}, "uniaxial_stress_along_[1 0 0]_unless_another_is_named": {"strain_%": [-1.0, 0.0, 1.0], "stress_GPa": [-4.05, 0.0, 3.74], "volume_change_per_unit_strain": 0.66, "band_gap_eV": [7.277, 7.238, 7.197], "charge_+1": {"direction": ["[1 0 0]", null, "[0 1 0]"], "change_in_formation_energy_meV": [3, 0, -31], "the_same_at_the_conduction_band_meV": [42, 0, -72], "mean_distance_from_P_to_its_3_nearest_O_Å": [1.53, 1.531, 1.532], "mean_distance_from_N_to_its_1_nearest_P_Å": [1.63, 1.631, 1.633]}, "charge_0": {"direction": ["[1 0 0]", null, "[0 1 0]"], "change_in_formation_energy_meV": [6, 0, -14], "mean_distance_from_P_to_its_1_nearest_N_Å": [1.55, 1.552, 1.553], "mean_distance_from_N_to_its_1_nearest_P_Å": [1.55, 1.552, 1.553]}, "charge_-2": {"direction": ["[1 0 0]", null, "[0 1 0]"], "change_in_formation_energy_meV": [15, 0, -28], "mean_distance_from_P_to_its_1_nearest_N_Å": [1.562, 1.562, 1.563], "mean_distance_from_N_to_its_1_nearest_P_Å": [1.562, 1.562, 1.563]}, "(+1/0)_above_the_valence_band_eV": [1.704, 1.702, 1.718], "(0/-2)_above_the_valence_band_eV": [6.217, 6.212, 6.205]}}, "run_times": ["HSE06 relaxation and search for lower states of the perfect supercell, in the DFT code (180 atoms): 38 s on one H200.", "HSE06 relaxation and search for lower states, in the DFT code, 3 runs (180 atoms): 43 to 46 s each on one H100.", "HSE06 relaxations and searches for lower states under strain of the perfect supercell, in the DFT code, 4 runs (180 atoms): 69 to 143 s each on one H200.", "HSE06 relaxations and searches for lower states under strain, in the DFT code, 3 runs (180 atoms): 271 to 294 s each on one H100.", "DD-r²SCAN relaxation and search for lower states of the perfect supercell, in the DFT code (180 atoms): 55 s on one H200.", "DD-r²SCAN relaxation and search for lower states, in the DFT code, 3 runs (180 atoms): 62 to 96 s each on one H100.", "r²SCAN relaxation and search for lower states of the perfect supercell, in the DFT code (180 atoms): 201 s on 16 vCPUs (AMD EPYC).", "r²SCAN relaxation and search for lower states, in the DFT code, 3 runs (180 atoms): 274 to 319 s each on 16 vCPUs (AMD EPYC 9755)."]}